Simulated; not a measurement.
{"formula": "Cs4Nb3Si4O17", "space_group": "C2/m", "property": "effective masses", "method": {"name": "r²SCAN without spin–orbit coupling or phonons, as the bare bands' conductivity masses, averaged over each edge's carriers at 300 K", "program": "The DFT code and BoltzTraP2 26.3.1", "known_error": "Our tests don't cover masses that fail their checks, or that are from a gap under 0.1 eV."}, "notes": ["Carrier masses, by BoltzTraP2 on the DFT code's bands in r²SCAN without spin–orbit coupling, whose gap is 0.10 eV. They are averaged over the carriers in all of a band edge's valleys at 300 K, with one relaxation time. Below, k is in the reciprocal axes of the conventional cell. The figures in these notes are only a guide, and aren't given as values.", "The remaining notes are on the crystal's structure and ground state.", "r²SCAN can choose the wrong magnetic order, or give one to a crystal that really has none."], "caution": "Some of these results are doubtful; see the notes after them.", "structure": {"cell": {"a": 11.019, "b": 7.364, "c": 11.226, "beta": 106.72}, "sites": [["Cs", "4i", 0.3242, 0, 0.482], ["Cs", "4i", 0.3465, 0, 0.0715], ["Nb", "2a", 0, 0, 0], ["Nb", "4i", 0.0503, 0, 0.6831], ["Si", "8j", 0.1568, 0.2906, 0.2319], ["O", "2c", 0, 0, 0.5], ["O", "4i", 0.0822, 0, 0.8696], ["O", "4i", 0.3958, 0, 0.7885], ["O", "8j", 0.0854, 0.1916, 0.3221], ["O", "8j", 0.1204, 0.1926, 0.0971], ["O", "8j", 0.1914, 0.1916, 0.7023]], "relaxed_in": "r²SCAN", "starting_structure": "a guess, made by putting other elements into another crystal's structure, and relaxing or resizing it with learned potentials"}, "values": {"electron_mass_mₑ": null, "hole_mass_mₑ": null}, "ground_state": {"method": "r²SCAN", "program": "dft", "energy_above_hull_meV_per_atom": 7, "magnetic_order": "ferromagnetic", "kind_of_order_is_decided_in_this_method": false}, "notes_on_the_results": {"notes": ["Electrons, whose edge lies at the zone-boundary point k = (1, 0, 0): 0.89 mₑ at 4° from c, 4.41 at 4° from the normal to the bc plane and 8.68 along b, with a harmonic mean of 2.05. Their density-of-states mass, that of one band with both spins which would hold as many carriers as all their valleys do, is 1.66 mₑ. At the edge's own wavevector, the next band of its spin lies 0.12 eV higher. Among the states within 0.1 eV of the edge, that vertical distance falls to about 0.08 eV. The other spin's edge lies about 0.16 eV higher.", "Holes, whose edge lies at the zone-boundary point k = (0, 0, 0.5): 0.39 mₑ at 2° from c, 6.35 at 2° from the normal to the bc plane and 10.8 along b, with a harmonic mean of 1.08. Their density-of-states mass, that of one band with both spins which would hold as many carriers as all their valleys do, is 1.41 mₑ. At the edge's own wavevector, the next band of its spin lies 3.79 eV lower. Among the states within 0.1 eV of the edge, that vertical distance falls to about 3.66 eV. The other spin's edge lies about 3.72 eV lower.", "With a gap under 0.1 eV the masses are unsure, since a slight error in the levels could close it, or change a light mass greatly.", "The remaining notes are on the crystal's structure and ground state.", "The crystal's relaxation began in space group Cm with 28 atoms in the primitive cell, and ended within 0.03 Å of the higher symmetry of space group C2/m.", "The magnetic order is undecided, since the lowest states are too close to rank with confidence.", "In r²SCAN, a gap as narrow as this crystal's is often half the real one, or less."]}, "run_times": {"this_property": ["r²SCAN single point with band energies, 6 runs (28 atoms, 240 k-points, spin-polarised): from 2.2 min (bands at 269 k-points) to 7.9 min (bands at 320 k-points) on 16 vCPUs, summing to 28 min.", "BoltzTraP2, band interpolation and Boltzmann transport (28 atoms, 8 bands, 801 irreducible k-points): 20 s on 4 vCPUs (AMD EPYC).", "Together these used 7.5 vCPU-hours."]}}